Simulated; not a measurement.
{"formula": "KLi2Ga2Ge2", "space_group": "R-3m", "property": "plasma frequency and Fermi velocity", "method": {"name": "r²SCAN", "program": "The DFT code and BoltzTraP2 26.3.1", "known_error": "In our tests on 28 metals, its plasma frequencies missed the measured ones by 13% in the median and were mostly too high, most of all in the magnets Fe and FeSn, at 1.7 and 2.6 times the measured."}, "notes": ["BoltzTraP2 interpolated the bands from 169 irreducible k-points. The sums over the Fermi surface are at 300 K, without spin–orbit coupling. The plasma frequency is Drude's, unscreened. All electrons are taken to have one mean free path λ, which isn't calculated. Correlations that make electrons heavier are left out."], "structure": {"cell": {"a": 4.243, "c": 27.686}, "sites": [["K", "3a", 0, 0, 0], ["Li", "6c", 0, 0, 0.1465], ["Ga", "6c", 0, 0, 0.447], ["Ge", "6c", 0, 0, 0.2456]], "relaxed_in": "r²SCAN", "starting_structure": "a guess, made by putting other elements into another crystal's structure, and relaxing or resizing it with learned potentials"}, "values": {"plasma_frequency_eV": 2.39, "rms_fermi_velocity_1e5_m_per_s": 4.94, "resistivity_times_mean_free_path_1e-16_ohm_m2": 46.2, "lowest_plasma_frequency_eV": 1.53, "highest_plasma_frequency_eV": 2.72, "resistivity_times_mean_free_path_along_best_axis_1e-16_ohm_m2": 38.2, "resistivity_times_mean_free_path_along_worst_axis_1e-16_ohm_m2": 79.9}, "ground_state": {"method": "r²SCAN", "program": "dft", "energy_above_hull_meV_per_atom": 2, "magnetic_order": "none"}, "notes_on_the_results": {"notes": ["The plasma frequency is 2.72 eV in the ab plane and 1.53 along c, with a root mean square of 2.39. On their own k-mesh, these sums have 0.18 states per eV and atom at the Fermi level.", "The resistivity times λ is 38.2 × 10⁻¹⁶ Ω m² in the ab plane and 79.9 along c, with a harmonic mean of 46.2."]}, "run_times": {"this_property": ["r²SCAN single point with band energies, 2 runs (7 atoms, 392 k-points): 15 s (bands at 66 k-points) and 23 s (bands at 169 k-points) on 4 vCPUs (Intel Xeon).", "r²SCAN single point with band energies (7 atoms, 392 k-points, bands at 320 k-points): 12 s on 16 vCPUs (Intel Xeon).", "BoltzTraP2, band interpolation and Boltzmann transport, 2 runs (7 atoms, 3 bands): 3 s (66 irreducible k-points) and 3 s (169 irreducible k-points) on 4 vCPUs (AMD EPYC).", "Together these used 6.1 vCPU-minutes."]}}